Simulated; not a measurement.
{"series": "Paramagnetic defects on a site of O in wurtzite ZnO, at the charge 0", "what_changes": "what is there (a small v is a vacancy)", "about": "These values are gathered from the members' own records, and the series may have further members that aren't given here. A pair of members is compared in the methods that have both. The methods disagree on it if two put it in opposite orders, each by more than any stated margin, and it's otherwise too close to tell if one is within that margin. Signs are counted likewise. A percentage is null where the mean size is within the margin. Agreement between methods doesn't show that they're right.", "quantities": [{"quantity": "the principal hyperfine coupling of ¹⁷O, for the shell and along the axis where it's largest in HSE06, in MHz", "methods_and_checks": ["These are calculated by DFT in VASP, in HSE06, a dielectric-dependent PBE0, r²SCAN and PBEsol, all at HSE06's static structure, with no spin–orbit coupling. Even in the hybrids, a small isotropic part can be off by tens of per cent or more for that reason, as each record's tests on radicals show. Each cell has one k-point. For the same spin density a coupling goes as 1/S. Against measured couplings, HSE06's median error in size was 7% for nuclei other than transition-metal guests' own, which passed our check, and 39% for those, which missed it: d³ and d⁵ ions were too small, and the d⁷ and d⁸ ions of Co, Ni and Cu too large."], "members": [{"member": "As_O, S = 1/2", "HSE06": -47.8, "DD-PBE0": -47.6, "r²SCAN": -50.3, "PBEsol": -44.7}, {"member": "C_O, S = 1", "HSE06": -20.5, "DD-PBE0": -20.4, "r²SCAN": -22.1, "PBEsol": -20.9}, {"member": "N_O, S = 1/2", "HSE06": -28.3, "DD-PBE0": -28.0, "r²SCAN": -30.3, "PBEsol": -25.5}, {"member": "P_O, S = 1/2", "note": "averaged over more symmetry than its spin has in this cell", "HSE06": -44.6, "DD-PBE0": -44.3, "r²SCAN": -46.5, "PBEsol": -40.6}], "agreement": {"margin": 1.0, "all methods": {"on_each_member's_sign": {"agree": 4, "disagree": 0}, "on_each_pair's_order": {"agree": 6, "disagree": 0}}, "DD-PBE0 against HSE06": {"on_each_member's_sign": {"agree": 4, "disagree": 0}, "on_each_pair's_order": {"agree": 6, "disagree": 0}, "mean_difference": 0.225, "mean_absolute_difference_as_percent_of_the_mean_size": 0.6, "mean_absolute_difference_in_changes_between_members_as_percent_of_their_mean_size": 0.7}, "r²SCAN against HSE06": {"on_each_member's_sign": {"agree": 4, "disagree": 0}, "on_each_pair's_order": {"agree": 6, "disagree": 0}, "mean_difference": -2.0, "mean_absolute_difference_as_percent_of_the_mean_size": 5.7, "mean_absolute_difference_in_changes_between_members_as_percent_of_their_mean_size": 2.9}, "PBEsol against HSE06": {"on_each_member's_sign": {"agree": 4, "disagree": 0}, "on_each_pair's_order": {"agree": 6, "disagree": 0}, "mean_difference": 2.37, "mean_absolute_difference_as_percent_of_the_mean_size": 7.3, "mean_absolute_difference_in_changes_between_members_as_percent_of_their_mean_size": 13.7}}}, {"quantity": "the principal hyperfine coupling of ⁶⁷Zn, for the shell and along the axis where it's largest in HSE06, in MHz", "methods_and_checks": ["These are calculated by DFT in VASP, in HSE06, a dielectric-dependent PBE0, r²SCAN and PBEsol, all at HSE06's static structure, with no spin–orbit coupling. Even in the hybrids, a small isotropic part can be off by tens of per cent or more for that reason, as each record's tests on radicals show. Each cell has one k-point. For the same spin density a coupling goes as 1/S. Against measured couplings, HSE06's median error in size was 7% for nuclei other than transition-metal guests' own, which passed our check, and 39% for those, which missed it: d³ and d⁵ ions were too small, and the d⁷ and d⁸ ions of Co, Ni and Cu too large."], "members": [{"member": "As_O, S = 1/2", "HSE06": 22.8, "DD-PBE0": 22.8, "r²SCAN": 16.5, "PBEsol": 18.7}, {"member": "C_O, S = 1", "note": "In PBEsol this coupling differs between the one k-point and a mesh by 12% of the larger."}, {"member": "N_O, S = 1/2", "HSE06": -19.3, "DD-PBE0": -19.3, "r²SCAN": -22.3, "PBEsol": -15.1}, {"member": "P_O, S = 1/2", "note": "averaged over more symmetry than its spin has in this cell", "HSE06": 21.9, "DD-PBE0": 21.5, "r²SCAN": 13.9, "PBEsol": 17.0}]}]}